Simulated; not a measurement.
{"formula": "Ba3Sn4", "space_group": "P4_2/mnm", "property": "orbital make-up of the electronic states", "method": {"name": "r²SCAN, with Löwdin's projections of the states", "program": "our DFT code", "known_error": "In our tests on 61 crystals, our DFT code and VASP agreed within 0.05 eV on a centre and 1 point on a share nine times in ten, but another choice of orbitals often changes a share by 10 to 60% of itself, and typically moves a centre by 0.1 eV, or by 0.3 for an early metal's d and 0.7 for a metal's p."}, "notes": ["Our DFT code projects the states on free atoms' orbitals, made orthogonal by Löwdin's method, and our own script averages over energy, so counts and shares are approximate.", "A shell's centre is the mean energy of the middle 80% of its filled states, over all its element's atoms, and its marks are the means around their 10% and 90% points. Its count includes its share of the bonds, so a formally empty shell has one too.", "Energies are from the valence-band top, and states are counted down to −17 eV. A shell may have gaps between its marks, so its centre is a mean and needn't be a level. Weight in a distant band can pull a mark far out, and the centre too.", "The shares of the highest filled and the lowest empty state are means over any states that are degenerate with them. Those within 0.3 eV can differ, since a flatter band nearby can outweigh that state.", "The rest of the states lies in shells that aren't named, such as most elements' outer s, or in no orbital, as between the atoms. Most metals' empty p shells aren't projected on, so their neighbours' counts and shares take in part of that weight.", "The empty d shell of Ba is projected on for the shares, and not for the counts.", "The d shell of Ba is wide enough to take in part of the neighbours' states, so its weight in the filled states can be too high.", "These states are calculated without spin–orbit coupling, which would split Ba 5p and Sn 5p."], "caution": "The crystal's structure or ground state is in some doubt; see the notes after the results.", "values": {"filled_shells": {"Ba 5p": {"electrons_per_atom": 6.0, "centre_eV": -14.07, "lower_mark_eV": -14.3, "upper_mark_eV": -13.9}, "Sn 5s": {"electrons_per_atom": 1.6, "centre_eV": -6.99, "lower_mark_eV": -9.3, "upper_mark_eV": -4.1}, "Sn 5p": {"electrons_per_atom": 3.3, "centre_eV": -1.94, "lower_mark_eV": -6.1, "upper_mark_eV": -0.4}}, "shares_within_0.3_eV_of_the_valence_band_top_percent": {"Sn 5p": 58, "Ba 5d": 38, "Sn 5s": 1, "the rest": 4}, "shares_within_0.3_eV_of_the_conduction_band_bottom_percent": {"Ba 5d": 56, "Sn 5p": 37, "Sn 5s": 2, "the rest": 5}, "shares_of_the_highest_filled_state_percent": {"Sn 5p": 55, "Ba 5d": 42, "Sn 5s": 1, "the rest": 2}, "shares_of_the_lowest_empty_state_percent": {"Ba 5d": 68, "Sn 5p": 31, "the rest": 1}}, "structure": {"cell": {"a": 9.013, "c": 13.048}, "sites": [["Ba", "4d", 0, 0.5, 0.25], ["Ba", "4e", 0, 0, 0.1624], ["Ba", "4f", 0.3446, 0.3446, 0], ["Sn", "8i", 0.0546, 0.6634, 0], ["Sn", "8j", 0.2024, 0.2024, 0.3495]], "relaxed_in": "r²SCAN", "starting_structure": "a guess, made by putting other elements into another crystal's structure, and relaxing or resizing it with learned potentials"}, "ground_state": {"method": "r²SCAN", "program": "our DFT code", "energy_above_hull_meV_per_atom": 7, "magnetic_order": "none"}, "notes_on_the_results": {"notes": ["The highest energy at which Ba 5p holds most of the states is −13.86 eV, and the next band begins 4.15 eV above that.", "The remaining notes are on the crystal's structure and ground state.", "In r²SCAN, a gap as narrow as this crystal's is often half the real one, or less."]}, "run_times": {"this_property": ["Our DFT code, r²SCAN single point with density of states, 2 runs (28 atoms, 48 k-points, 180-point k-mesh for the density of states): 66 s to 2.6 min each on 16 vCPUs.", "Of these, the runs added for the analysis of the shells (methods run: r²SCAN) used 42 vCPU-minutes.", "Of these, the runs added for the analysis of the band edges (methods run: r²SCAN) used 18 vCPU-minutes.", "A calculation may also rest on runs that weren't added for it."]}}